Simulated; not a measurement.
{"property": "how strain changes a point defect's energies", "host": "monoclinic HfO2", "formula": "HfO2", "defect": "an interstitial O paired with an interstitial O", "symbol": "O_i–O_i", "method": "Plane-wave PAW DFT, in a supercell of 144 sites with one k-point away from Γ, Gaussian smearing of 0.01 eV and no symmetry, at 0 K and without vibrations, dispersion or spin–orbit coupling. Each charge starts from its own lowest site, structure and spin, which a search of many sites, rebonded shapes and random moves had found in r²SCAN and HSE06, without strain and with an older build. HSE06 relaxed the atoms to 0.005 eV/Å without strain, and to 0.01 at each strain of the series. DD-r²SCAN and r²SCAN each moved the atoms again, without strain. Each method has its own lattice and elastic constants, and its cutoff's middle is 510 eV in HSE06, 570 eV in DD-r²SCAN and 570 eV in r²SCAN. DD-r²SCAN is a dielectric-dependent global hybrid on r²SCAN, whose 22.0% of exact exchange is the inverse of r²SCAN's optical permittivity. Each relaxed cell was searched for lower electronic states, with an open shell's net spin held. A strained one starts from the unstrained structure and magnetic order, so another form may come lower under strain. Dipoles come from the stress less the perfect supercell's, averaged over the defect's own symmetry. Charged formation energies have Kumagai and Oba's correction, with r²SCAN's static permittivity and its slope in the strain. Their dipoles take the band edge's own slope, in place of the program's estimated offset.", "known_error": "Against measurements, and as a share of their mean size, HSE06 missed the volumes of 12 dopants in Si, Ge, GaAs and diamond by 20% on average, the pressure shifts of 16 levels in Si, Ge, GaAs and InP by 19%, and the traceless dipoles of 6 defects in Si and diamond by 26%, with every clear sign right. Most of those levels' shifts are largely the band's own. No other host was checked, and so no oxide or nitride.", "definitions": "Strain and stress are positive in tension. The conventional cell's a lies along x and its b in the plane of x and y, and tensors are listed as xx, yy, zz, yz, xz and xy. The elastic dipole is minus the formation energy's slope in the strain, with the atoms' chemical potentials fixed. The relaxation volume is that energy's slope in the pressure, where 1 Å³ is 6.24 meV/GPa. It's the crystal's change of volume at a fixed number of sites. An atom's listed neighbours are only its nearest, and may leave out bonds that are over about a tenth longer. A charged defect's values depend on where its electrons go, and have the Fermi level tied to the valence band's top unless they name the conduction band. Where a strain splits either edge, dipoles and slopes take its mean, while the series takes the highest valence state and the lowest conduction one. Under biaxial strain the crystal is a film on the named plane with a free face, and under uniaxial stress a bar along the named direction with free sides, both by linear elasticity. The values hold only for the printed form and its copies under the host's symmetry. Any form on an unlike site or along an unlike bond wasn't strained, though it can lie close in energy and have slopes of the other sign.", "notes": ["By the search it can also take the charge -4, -2 and 0, at which it wasn't strained.", "All the methods share a supercell and k-point that needn't have the host's symmetry. Where an unpaired electron has nearly equal orbitals to choose from, that can pick one or turn the dipole."], "host_crystal": {"space_group": "P2_1/c", "a_b_c_Å": {"HSE06": [5.127, 5.174, 5.302], "DD-r²SCAN": [5.102, 5.164, 5.274], "r²SCAN": [5.113, 5.182, 5.295]}, "β_in_HSE06_degrees": 99.6, "volume_per_atom_Å3": {"HSE06": 11.56, "DD-r²SCAN": 11.42, "r²SCAN": 11.53}, "bulk_modulus_GPa": {"HSE06": 209, "DD-r²SCAN": 202, "r²SCAN": 195}, "elastic_constants_in_HSE06_GPa": {"C11": 358, "C12": 180, "C13": 107, "C15": 45, "C22": 421, "C23": 174, "C25": -9, "C33": 305, "C35": 2, "C44": 97, "C46": -11, "C55": 101, "C66": 141}, "band_gap_eV": {"HSE06": 5.72, "DD-r²SCAN": 6.59, "r²SCAN": 4.59}, "gap_under_pressure_meV_per_GPa": {"HSE06": 0.4, "DD-r²SCAN": 7.8, "r²SCAN": 5.4}, "dipole_to_add_per_unit_charge_for_the_conduction_band_in_HSE06_eV": [0.9, 1.7, -2.1, 0.0, -2.7, 0.0]}, "states": [{"charge": 2, "net_spin_μB": 0, "structure_in_HSE06": {"point_group_within_0.1_Å": "1", "in_words": "One O lies between the sites, with 2 O at 1.42 to 1.43 Å and 1 Hf at 2.32 Å. One O lies between the sites, with 1 O at 1.46 Å and 2 Hf at 2.15 to 2.25 Å. The host's other largest moves are O by 0.52 Å and O by 0.41 Å.", "nearest_atoms_Å": ["O 0.08 -1.12 -1.53", "O -0.10 1.08 1.57", "O 0.16 -0.28 -0.38", "O -0.26 -2.43 -1.09", "O -0.57 0.46 2.81", "Hf 0.92 -0.80 1.77", "Hf -2.08 1.95 2.24", "Hf -1.89 -1.05 -0.31"]}, "Bader_charges_and_volumes_in_HSE06": "O -0.15 e and 7.7 Å³; O -0.72 e and 10.5 Å³; the perfect host's Hf +2.77 e and 9.8 Å³; the perfect host's O -1.39 e and 12.5 Å³", "elastic_dipole_eV": {"HSE06": [8.4, 13.4, 13.9, 2.7, 1.8, -3.9], "DD-r²SCAN": [7.7, 13.4, 13.0, 3.0, 2.1, -4.2], "r²SCAN": [8.3, 13.4, 12.9, 2.9, 2.0, -4.1]}, "relaxation_volume_Å3": {"HSE06": 8.7, "DD-r²SCAN": 8.1, "r²SCAN": 8.7}, "relaxation_volume_with_the_Fermi_level_at_the_conduction_band_Å3": {"HSE06": 8.8, "DD-r²SCAN": 10.6, "r²SCAN": 10.4}, "slopes_of_the_formation_energy": {"meV_per_%_of_biaxial_strain": {"(0 0 1)": {"HSE06": -84, "DD-r²SCAN": -81, "r²SCAN": -87}}, "meV_per_%_of_strain_under_uniaxial_stress": {"[1 0 0]": {"HSE06": -6, "DD-r²SCAN": -3, "r²SCAN": -9}}}}, {"charge": 1, "net_spin_μB": 1, "structure_in_HSE06": {"point_group_within_0.04_Å": "1", "in_words": "One O has 1 O at 1.45 Å and 3 Hf at 2.18 to 2.29 Å, and lies 0.72 Å from a site of O, which in the perfect crystal has 3 neighbours at a mean 2.08 Å. One O has 1 O at 1.45 Å and 1 Hf at 2.11 Å, and lies 0.75 Å from a site of O, which in the perfect crystal has 3 neighbours at a mean 2.08 Å. One O lies between the sites, with 1 O at 1.35 Å and 1 Hf at 2.21 Å. The largest moments, in μB, are 0.54 on O and 0.15 on O.", "nearest_atoms_Å": ["O 0.12 -2.60 1.00", "O -0.35 1.89 -0.26", "O 0.28 0.71 -0.82", "O 0.33 -1.38 0.45", "Hf -1.41 -0.09 0.17", "Hf 1.74 2.49 -0.29", "Hf 1.82 -2.84 -0.39", "Hf -0.74 2.03 -2.50"]}, "Bader_charges_and_volumes_in_HSE06": "O -0.73 e and 9.6 Å³; O -0.72 e and 10.2 Å³; O -0.32 e and 8.8 Å³", "elastic_dipole_eV": {"HSE06": [9.1, 14.2, 13.5, 2.2, 2.4, -2.8], "DD-r²SCAN": [9.3, 14.2, 14.1, 2.3, 2.4, -3.0], "r²SCAN": [9.4, 14.0, 13.5, 2.0, 2.5, -2.9]}, "relaxation_volume_Å3": {"HSE06": 8.8, "DD-r²SCAN": 9.1, "r²SCAN": 9.3}, "relaxation_volume_with_the_Fermi_level_at_the_conduction_band_Å3": {"HSE06": 8.8, "DD-r²SCAN": 10.4, "r²SCAN": 10.1}, "slopes_of_the_formation_energy": {"meV_per_%_of_biaxial_strain": {"(0 0 1)": {"HSE06": -100, "DD-r²SCAN": -93, "r²SCAN": -97}}, "meV_per_%_of_strain_under_uniaxial_stress": {"[1 0 0]": {"HSE06": -8, "DD-r²SCAN": -13, "r²SCAN": -15}}}}], "levels": [{"transition": "(+2/+1)", "above_the_valence_band_eV": {"HSE06": 1.15, "DD-r²SCAN": 1.45, "r²SCAN": 0.22}, "growth_of_its_distance_from_the_valence_band_meV_per_GPa": {"HSE06": 0, "DD-r²SCAN": 6, "r²SCAN": 4}, "growth_of_its_distance_from_the_conduction_band_meV_per_GPa": {"HSE06": 0, "DD-r²SCAN": 2, "r²SCAN": 2}}], "agreement_of_the_methods": "Each of the defect's volumes and slopes has 3 methods. Of the 9 that aren't close to zero, they agree on every sign, and their range is a median 15% of the largest size. They agree on the order of the charges' volumes.", "series_in_HSE06": {"hydrostatic_pressure": {"volume_change_%": [-1.5, 0.0, 1.5], "pressure_GPa": [3.05, 0.0, -3.16], "band_gap_eV": [5.732, 5.718, 5.723], "charge_+2": {"change_in_formation_energy_meV": [166, 0, -182], "the_same_at_the_conduction_band_meV": [194, 0, -173], "mean_distance_from_O_to_its_2_nearest_O_Å": [1.423, 1.425, 1.426], "mean_distance_from_O_to_its_1_nearest_O_Å": [1.455, 1.456, 1.456]}, "charge_+1": {"change_in_formation_energy_meV": [177, 0, -171], "the_same_at_the_conduction_band_meV": [191, 0, -166], "mean_distance_from_O_to_its_1_nearest_O_Å": [1.419, 1.418, 1.417]}, "(+2/+1)_above_the_valence_band_eV": [1.163, 1.152, 1.163]}, "biaxial_strain_on_(0 0 1)": {"strain_%": [-2.0, -1.0, 0.0, 1.0, 2.0], "stress_GPa": [-8.91, -4.41, 0.0, 4.24, 8.28], "volume_change_per_unit_strain": 1.08, "band_gap_eV": [5.882, 5.782, 5.718, 5.67, 5.63], "rise_of_the_valence_top_beyond_its_mean_slope_meV": [-37, -8, 0, -7, -28], "charge_+2": {"change_in_formation_energy_meV": [159, 82, 0, -86, -178], "the_same_at_the_conduction_band_meV": [486, 210, 0, -183, -354], "mean_distance_from_O_to_its_2_nearest_O_Å": [1.422, 1.424, 1.425, 1.426, 1.427], "mean_distance_from_O_to_its_1_nearest_O_Å": [1.458, 1.457, 1.456, 1.455, 1.454]}, "charge_+1": {"change_in_formation_energy_meV": [202, 101, 0, -101, -206], "the_same_at_the_conduction_band_meV": [366, 164, 0, -150, -294], "mean_distance_from_O_to_its_1_nearest_O_Å": [1.415, 1.417, 1.418, 1.419, 1.42]}, "(+2/+1)_above_the_valence_band_eV": [1.195, 1.171, 1.152, 1.137, 1.124]}, "uniaxial_stress_along_[1 0 0]": {"strain_%": [-1.0, 0.0, 1.0], "stress_GPa": [-2.48, 0.0, 2.59], "volume_change_per_unit_strain": 0.49, "band_gap_eV": [5.737, 5.718, 5.7], "charge_+2": {"change_in_formation_energy_meV": [8, 0, -10], "the_same_at_the_conduction_band_meV": [45, 0, -46], "mean_distance_from_O_to_its_2_nearest_O_Å": [1.425, 1.425, 1.425], "mean_distance_from_O_to_its_1_nearest_O_Å": [1.455, 1.456, 1.456]}, "charge_+1": {"change_in_formation_energy_meV": [12, 0, -6], "the_same_at_the_conduction_band_meV": [30, 0, -25], "mean_distance_from_O_to_its_1_nearest_O_Å": [1.419, 1.418, 1.418]}, "(+2/+1)_above_the_valence_band_eV": [1.156, 1.152, 1.155]}}, "run_times": ["HSE06 relaxation and search for lower states of the perfect supercell, in the DFT code (144 atoms): 42 s on one H200.", "HSE06 relaxation and search for lower states, in the DFT code, 2 runs (146 atoms): 40 to 61 s each on one H200.", "HSE06 relaxations and searches for lower states under strain of the perfect supercell, in the DFT code, 2 runs (144 atoms): 76 to 92 s each on one H200.", "HSE06 relaxations and searches for lower states under strain of the perfect supercell, in the DFT code (144 atoms): 138 s on one H100.", "HSE06 relaxations and searches for lower states under strain, in the DFT code, 2 runs (146 atoms): 264 to 298 s each on one H200.", "DD-r²SCAN relaxation and search for lower states of the perfect supercell, in the DFT code (144 atoms): 56 s on one H200.", "DD-r²SCAN relaxation and search for lower states, in the DFT code, 2 runs (146 atoms): 52 to 58 s each on one H200.", "r²SCAN relaxation and search for lower states of the perfect supercell, in the DFT code (144 atoms): 178 s on 16 vCPUs (AMD EPYC).", "r²SCAN relaxation and search for lower states, in the DFT code, 2 runs (146 atoms): 218 to 387 s each on 16 vCPUs (AMD EPYC)."]}